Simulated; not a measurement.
{"material": "Pm-3m LaCd(100) on P-31m CaSb₂O₆(10-11)", "family": "metals on semiconductors and insulators", "design": {"substrate": "CaSb2O6", "film": "LaCd", "fit": 1}, "method": "One abrupt interface between two stoichiometric slabs in vacuum, at 0 K, with the film strained to the substrate. Indices are on the axes of each space group's standard setting. Each crystal was relaxed beforehand in r²SCAN+rVV10 in VASP. The learned potential PET-MAD ranked its faces and endings, and with D3 chose the arrangement, and but for magnetic metals and some other magnets set the film's thinning and inner displacements and each slab's far face, which DFT holds as they are. r²SCAN+rVV10 in our DFT code (PAW, 480 eV, dipole correction) relaxed up to 6 Å on each side of the interface, and the same atoms of each slab alone, for up to three pairs of endings. The values are those of the pair with the highest work of separation less the cost of its two cuts, which is the potential's less what the bare slabs gain in DFT. Band edges are those of the unstrained bulk crystals in HSE06, plus any spin–orbit shift from r²SCAN in VASP, lined up by the atoms' potentials in each slab's middle, and followed to the interface along any field there.", "check_against_measurements": {"summary": "The barriers were compared with published measurements on 249 pairs, whatever face was measured and with a pair's two barriers related by its measured gap, and were 0.45 eV off for electrons and 0.53 for holes (root mean square), with the largest misses on wide gaps. Their differences between two substrates under one metal beat predicting none, though for electrons only narrowly without the gaps of over 5 eV, but those between two metals on one substrate didn't: they were 0.44 eV off against 0.38, though 70% of those measured at 0.2 eV or more had the right sign. The works were compared with those of 62 pairs, mostly from liquid drops on ceramics or glass and then raised by 28% (the median by which the solid metals' calculated surface energies exceed their liquids' measured surface tensions), and were 0.76 J/m² too high on average, most of all on nitrides, SiC and diamond, and their differences were worse than predicting none (1.04 against 0.54 J/m²). The dipole is unchecked. Where two metals' barriers were calculated to differ by 0.65 eV or more, the measured difference was typically a third of that, so a ranking of metals is the calculation's, and may not hold in real contacts. The 25 electron barriers that were calculated at 0.6 eV or less, with 1.5 eV or more for holes, were 0.5 eV too low on average. About a fifth of the library was added after this comparison: most of its magnets, ordered alloys and semimetals, every crystal of over 24 atoms, and those with Pr, Nd or a noble gas. Eleven electron barriers with those metals, seven of them Cr's, were then 0.77 eV off, or 0.43 without Cr on BN, which was 2.2 eV too low. Three more were stopped unfinished.", "properties": {"electron barrier": {"bar": "missed, with an error in a change of substrate of 0.63 eV, against a bar of 0.40 and 1.31 for predicting no change", "least_change_taken_as_resolved": "0.65 eV"}, "hole barrier": {"bar": "missed, with an error in a change of substrate of 0.80 eV, against a bar of 0.40 and 1.71 for predicting no change", "least_change_taken_as_resolved": "0.8 eV"}}, "failed": {"a barrier's change between two metals on one substrate": "an error of 0.44 eV, against a bar of 0.40 and 0.38 for predicting no change", "work of separation": "an error in a change of 1.04 J/m², against a bar of 0.45 and 0.54 for predicting no change"}}, "known_limit": "Against measurements of liquid metals on crystals with a gap, this method's works of separation did worse than predicting no change. They are those of ideal, clean faces, and can be many times the measured ones, above all on diamond, SiC and nitrides.", "warnings": ["Nothing tests how far the two crystals would react in time, or whether this interface could be grown. Other faces, endings or oxygen contents can give very different values."], "caution": "Some of these results are doubtful; see the notes after them.", "substrate": {"formula": "CaSb2O6", "space_group": "P-31m", "lattice_lengths_A": [5.253, 5.253, 4.989], "face": "(10-11)", "cells_in_the_ending": 1, "outer_planes_before_relaxing": "O₂, SbO at 0.8 Å, CaO at 1.3 Å, Sb at 1.7 Å", "on_the_relaxed_bare_face": "each element's outermost atom lies at a depth of 0.0 Å for O, 0.7 Å for Sb and 1.1 Å for Ca", "hse06_gap_eV": 4.8, "r2scan_rvv10_gap_without_spin_orbit_coupling_eV": 3.64, "spin_orbit_coupling_included": true, "bare_ionisation_energy_eV": 8.91, "bare_electron_affinity_eV": 4.11}, "film": {"formula": "LaCd", "space_group": "Pm-3m", "lattice_lengths_A": [3.905, 3.905, 3.905], "face": "(100)", "cells_in_the_ending": 1, "outer_planes_before_relaxing": "La, Cd at 2.0 Å", "on_the_relaxed_bare_face": "each element's outermost atom lies at a depth of 0.0 Å for La and 1.8 Å for Cd", "note": "The lattice lengths are the unstrained crystal's, and the bare levels the strained film's.", "bare_work_function_eV": 2.86}, "fit": "7 cells of LaCd(100) on 3 of CaSb₂O₆(10-11), with [011] along [1-210], in 106.4 Å² and 204 atoms; the film is strained by +4.8% and −4.9% in the plane and +0.6% along its normal", "values": {"electron_barrier_eV": 0.28, "hole_barrier_eV": 4.53, "work_of_separation_J_per_m2": 4.28, "shortest_distance_across_A": 2.18, "interface_dipole_eV": -1.52}, "standard_errors": {"electron_barrier_eV": 0.2, "hole_barrier_eV": 0.2, "interface_dipole_eV": 0.2}, "definitions": {"electron_barrier_eV": "The substrate's conduction edge less the Fermi level.", "hole_barrier_eV": "The Fermi level less the substrate's valence edge.", "work_of_separation_J_per_m2": "The energy to part the interface into two relaxed slabs, with the film still strained.", "shortest_distance_across_A": "The shortest distance between an atom of the substrate and one of the film.", "interface_dipole_eV": "How far joining raises the film's levels against the substrate's, from where a common vacuum level puts them.", "standard_errors": "Rough allowances for tied endings, a field in a slab, charge in r²SCAN's bands or a semimetal's gap on the k-mesh. They aren't statistical, and leave out the method's own error."}, "search": ["the learned potential PET-MAD, with D3's dispersion, relaxed 32 placings of 2 pairs of endings, and has a work of separation of 4.10 J/m² for this one", "CaSb₂O₆ ends, before relaxing and in one cell of its face, in O₂, SbO at 0.8 Å, CaO at 1.3 Å, Sb at 1.7 Å", "LaCd ends, before relaxing and in one cell of its face, in La, Cd at 2.0 Å"], "other_endings": [], "bonding": "shortest distance across 2.18 Å (La–O, the film's atom first); contacts within 1.17 times their covalent radii and 0.7 Å of both atoms' shortest: La–O 18.8 per nm² at 2.18–2.67 Å, Cd–O 0.9 per nm² at 2.29 Å", "structure": {"cell_A": [[5.253, 0.0, 0.0], [-2.626, 20.256, 0.0], [0.0, 0.0, 44.8]], "symbols": "O O Sb O Ca O Sb O O O O Sb O Ca O Sb O O O O Sb O Ca O Sb O O O O Sb O Ca O Sb O O O O Sb O Ca O Sb O O O O Sb O Ca O Sb O O O O Sb O Ca O Sb O O O O Sb O Ca O Sb O O O O Sb O Ca O Sb O O O O Sb O Ca O Sb O O O O Sb O Ca O Sb O O O O Sb O Ca O Sb O O O O Sb O Ca O Sb O O O O Sb O Ca O Sb O O O O Sb O Ca O Sb O O O O Sb O Ca O Sb O O O O Sb O Ca O Sb O O O O Sb O Ca O Sb O O Cd La Cd La Cd La Cd La Cd La Cd La Cd La Cd La Cd La Cd La Cd La Cd La Cd La Cd La Cd La Cd La Cd La Cd La Cd La Cd La Cd La", "substrate_atoms": 162, "positions_from_the_learned_potential_A": [[-1.55, 15.48, 7.01], [1.98, 19.47, 7.15], [-0.07, 14.39, 7.74], [0.95, 16.15, 7.77], [0.15, 18.43, 8.14], [1.72, 13.8, 8.38], [2.63, 15.58, 8.65], [-1.93, 17.41, 9.08], [-1.0, 14.66, 9.44], [0.97, 18.52, 10.33], [1.9, 15.8, 10.51], [2.63, 17.6, 10.94], [-1.66, 19.33, 11.22], [0.01, 14.76, 11.54], [-0.97, 16.91, 11.8], [0.0, 18.63, 12.07], [3.32, 13.71, 12.46], [1.66, 17.72, 12.69], [0.97, 14.84, 13.69], [-0.69, 18.85, 13.93], [2.63, 13.93, 14.31], [-1.66, 15.65, 14.58], [2.63, 17.81, 14.87], [1.66, 19.98, 15.16], [0.0, 14.95, 15.43], [0.69, 16.78, 15.82], [1.66, 14.04, 16.05], [-1.66, 17.9, 17.05], [-0.69, 15.16, 17.29], [-0.0, 16.99, 17.67], [0.97, 18.71, 17.94], [2.63, 14.13, 18.23], [1.66, 16.29, 18.52], [2.63, 18.01, 18.79], [-1.93, 19.84, 19.18], [-0.97, 17.1, 19.41], [-1.66, 14.22, 20.42], [1.93, 18.23, 20.65], [2.63, 20.05, 21.02], [0.97, 15.04, 21.35], [-0.03, 17.17, 21.49], [-0.99, 19.33, 21.95], [2.64, 14.32, 22.17], [-1.85, 16.17, 22.72], [1.64, 20.09, 22.77], [0.98, 16.7, 24.8], [2.0, 14.42, 24.0], [2.82, 16.24, 24.62], [-1.7, 17.88, 25.47], [0.15, 13.34, 24.69], [-1.28, 15.0, 25.61], [0.24, 19.4, 26.57], [4.76, 0.2, 27.2], [2.44, 16.24, 27.53], [3.7, 1.98, 7.01], [1.98, 5.96, 7.15], [-0.07, 0.88, 7.74], [0.95, 2.65, 7.77], [0.15, 4.92, 8.14], [1.72, 0.29, 8.38], [2.63, 2.08, 8.65], [3.33, 3.91, 9.08], [4.25, 1.15, 9.44], [0.97, 5.02, 10.33], [1.9, 2.29, 10.51], [2.63, 4.1, 10.94], [3.59, 5.83, 11.22], [0.01, 1.25, 11.54], [4.29, 3.4, 11.8], [0.0, 5.13, 12.07], [3.32, 0.21, 12.46], [1.66, 4.22, 12.69], [0.97, 1.33, 13.69], [4.56, 5.35, 13.93], [2.63, 0.42, 14.31], [3.59, 2.14, 14.58], [2.63, 4.31, 14.87], [1.66, 6.47, 15.16], [0.0, 1.44, 15.43], [0.69, 3.27, 15.82], [1.66, 0.53, 16.05], [3.59, 4.4, 17.05], [4.56, 1.66, 17.29], [-0.0, 3.49, 17.67], [0.97, 5.21, 17.94], [2.63, 0.62, 18.23], [1.66, 2.79, 18.52], [2.63, 4.51, 18.79], [3.32, 6.34, 19.18], [4.29, 3.6, 19.41], [3.59, 0.71, 20.42], [1.93, 4.72, 20.65], [2.63, 6.56, 21.0], [0.96, 1.51, 21.34], [-0.0, 3.73, 21.53], [4.27, 5.88, 21.92], [2.63, 0.8, 22.13], [3.38, 2.59, 22.54], [1.62, 6.58, 22.71], [1.0, 3.83, 23.86], [1.91, 1.06, 23.98], [2.66, 2.85, 24.36], [3.64, 4.53, 24.5], [-2.51, 20.17, 24.82], [4.34, 2.19, 25.33], [0.01, 3.99, 25.56], [2.43, 6.3, 26.99], [1.85, 2.94, 26.2], [1.07, 8.73, 7.01], [-0.65, 12.71, 7.15], [2.56, 7.63, 7.74], [3.57, 9.4, 7.77], [2.78, 11.68, 8.14], [-0.9, 7.04, 8.38], [0.01, 8.83, 8.65], [0.7, 10.66, 9.08], [1.62, 7.9, 9.44], [3.59, 11.77, 10.33], [-0.73, 9.05, 10.51], [0.0, 10.85, 10.94], [0.96, 12.58, 11.22], [2.63, 8.0, 11.54], [1.66, 10.16, 11.8], [2.63, 11.88, 12.07], [0.69, 6.96, 12.46], [-0.97, 10.97, 12.69], [3.59, 8.09, 13.69], [1.93, 12.1, 13.93], [-0.0, 7.17, 14.31], [0.97, 8.9, 14.58], [-0.0, 11.06, 14.87], [-0.97, 13.23, 15.16], [2.63, 8.2, 15.43], [3.32, 10.02, 15.82], [4.29, 7.28, 16.05], [0.97, 11.15, 17.05], [1.93, 8.41, 17.29], [2.63, 10.24, 17.67], [3.59, 11.96, 17.94], [-0.0, 7.37, 18.23], [-0.97, 9.54, 18.52], [0.0, 11.26, 18.79], [0.69, 13.09, 19.18], [1.66, 10.35, 19.41], [0.97, 7.46, 20.42], [-0.69, 11.48, 20.65], [0.02, 13.3, 21.0], [3.58, 8.3, 21.41], [2.64, 10.44, 21.59], [1.65, 12.6, 21.92], [0.01, 7.6, 22.18], [0.78, 9.37, 22.73], [-0.96, 13.37, 22.73], [3.85, 10.44, 24.25], [-0.55, 7.64, 24.14], [0.26, 9.41, 24.7], [1.04, 11.24, 25.16], [2.71, 6.57, 24.61], [1.94, 8.58, 25.28], [3.0, 11.43, 25.83], [0.62, 13.69, 27.2], [-0.23, 9.22, 26.68], [0.49, 7.83, 37.79], [3.11, 7.82, 35.94], [0.49, 7.84, 33.96], [3.08, 7.81, 31.82], [0.45, 8.15, 30.01], [2.9, 8.49, 27.38], [0.49, 13.61, 37.79], [3.11, 13.61, 35.94], [0.49, 13.62, 33.96], [3.06, 13.48, 32.04], [0.38, 13.88, 30.23], [2.91, 14.0, 27.66], [3.11, 10.72, 37.79], [0.48, 10.72, 35.94], [3.11, 10.73, 33.96], [0.43, 10.79, 31.95], [3.04, 10.76, 30.0], [0.34, 11.31, 27.76], [0.49, 19.4, 37.79], [-2.14, 19.4, 35.94], [0.49, 19.41, 33.96], [-2.22, 19.42, 32.0], [0.28, 19.34, 29.95], [-2.38, 18.52, 28.08], [-2.14, 16.51, 37.79], [0.48, 16.5, 35.94], [-2.14, 16.52, 33.96], [0.48, 16.66, 32.03], [-2.09, 16.19, 30.35], [0.19, 16.27, 26.9], [3.11, 4.93, 37.79], [0.48, 4.93, 35.94], [3.11, 4.94, 33.96], [0.59, 5.04, 32.08], [3.35, 4.54, 30.24], [1.02, 5.29, 28.26], [0.49, 2.04, 37.79], [3.11, 2.03, 35.94], [0.49, 2.05, 33.96], [3.17, 1.84, 31.99], [0.62, 2.28, 30.11], [3.41, 1.94, 27.75]], "relaxed_positions_A": [[-1.55, 15.48, 7.01], [1.98, 19.47, 7.15], [-0.07, 14.39, 7.74], [0.95, 16.15, 7.77], [0.15, 18.43, 8.14], [1.72, 13.8, 8.38], [2.63, 15.58, 8.65], [-1.93, 17.41, 9.08], [-1.0, 14.66, 9.44], [0.97, 18.52, 10.33], [1.9, 15.8, 10.51], [2.63, 17.6, 10.94], [-1.66, 19.33, 11.22], [0.01, 14.76, 11.54], [-0.97, 16.91, 11.8], [0.0, 18.63, 12.07], [3.32, 13.71, 12.46], [1.66, 17.72, 12.69], [0.97, 14.84, 13.69], [-0.69, 18.85, 13.93], [2.63, 13.93, 14.31], [-1.66, 15.65, 14.58], [2.63, 17.81, 14.87], [1.66, 19.98, 15.16], [0.0, 14.95, 15.43], [0.69, 16.78, 15.82], [1.66, 14.04, 16.05], [-1.66, 17.9, 17.05], [-0.69, 15.16, 17.29], [0.0, 16.99, 17.67], [0.97, 18.71, 17.94], [2.63, 14.13, 18.23], [1.66, 16.29, 18.52], [2.63, 18.01, 18.79], [-1.93, 19.84, 19.18], [-0.97, 17.1, 19.41], [-1.66, 14.22, 20.42], [1.93, 18.23, 20.65], [2.63, 20.05, 21.04], [0.98, 15.04, 21.24], [-0.08, 17.11, 21.51], [-0.97, 19.33, 21.91], [2.66, 14.39, 22.13], [-1.79, 16.09, 22.67], [1.66, 20.14, 22.79], [1.29, 15.22, 26.16], [1.78, 14.54, 23.84], [2.45, 16.24, 24.7], [-1.49, 18.26, 26.21], [0.0, 13.65, 24.89], [-1.36, 15.33, 25.63], [0.26, 19.35, 26.49], [4.9, 0.49, 27.28], [2.76, 16.43, 28.17], [3.7, 1.98, 7.01], [1.98, 5.96, 7.15], [-0.07, 0.88, 7.74], [0.95, 2.65, 7.77], [0.15, 4.92, 8.14], [1.72, 0.29, 8.38], [2.63, 2.08, 8.65], [3.33, 3.91, 9.08], [4.25, 1.15, 9.44], [0.97, 5.02, 10.33], [1.9, 2.29, 10.51], [2.63, 4.1, 10.94], [3.59, 5.83, 11.22], [0.01, 1.25, 11.54], [4.29, 3.4, 11.8], [0.0, 5.13, 12.07], [3.32, 0.21, 12.46], [1.66, 4.22, 12.69], [0.97, 1.33, 13.69], [4.56, 5.35, 13.93], [2.63, 0.42, 14.31], [3.59, 2.14, 14.58], [2.63, 4.31, 14.87], [1.66, 6.47, 15.16], [0.0, 1.44, 15.43], [0.69, 3.27, 15.82], [1.66, 0.53, 16.05], [3.59, 4.4, 17.05], [4.56, 1.66, 17.29], [0.0, 3.49, 17.67], [0.97, 5.21, 17.94], [2.63, 0.62, 18.23], [1.66, 2.79, 18.52], [2.63, 4.51, 18.79], [3.32, 6.34, 19.18], [4.29, 3.6, 19.41], [3.59, 0.71, 20.42], [1.93, 4.72, 20.65], [2.62, 6.57, 21.02], [0.97, 1.5, 21.29], [-0.01, 3.72, 21.61], [4.27, 5.89, 21.88], [2.63, 0.81, 22.14], [3.33, 2.63, 22.5], [1.61, 6.61, 22.72], [0.92, 3.77, 23.8], [1.92, 1.06, 23.96], [2.6, 2.9, 24.33], [3.55, 4.59, 24.52], [-2.5, 20.38, 25.01], [4.26, 2.24, 25.26], [-0.04, 4.05, 25.6], [2.35, 6.4, 27.07], [1.76, 2.91, 26.13], [1.07, 8.73, 7.01], [-0.65, 12.71, 7.15], [2.56, 7.63, 7.74], [3.57, 9.4, 7.77], [2.78, 11.68, 8.14], [-0.9, 7.04, 8.38], [0.01, 8.83, 8.65], [0.7, 10.66, 9.08], [1.62, 7.9, 9.44], [3.59, 11.77, 10.33], [-0.73, 9.05, 10.51], [0.0, 10.85, 10.94], [0.96, 12.58, 11.22], [2.63, 8.0, 11.54], [1.66, 10.16, 11.8], [2.63, 11.88, 12.07], [0.69, 6.96, 12.46], [-0.97, 10.97, 12.69], [3.59, 8.09, 13.69], [1.93, 12.1, 13.93], [0.0, 7.17, 14.31], [0.97, 8.9, 14.58], [0.0, 11.06, 14.87], [-0.97, 13.23, 15.16], [2.63, 8.2, 15.43], [3.32, 10.02, 15.82], [4.29, 7.28, 16.05], [0.97, 11.15, 17.05], [1.93, 8.41, 17.29], [2.63, 10.24, 17.67], [3.59, 11.96, 17.94], [0.0, 7.37, 18.23], [-0.97, 9.54, 18.52], [0.0, 11.26, 18.79], [0.69, 13.09, 19.18], [1.66, 10.35, 19.41], [0.97, 7.46, 20.42], [-0.69, 11.48, 20.65], [0.02, 13.3, 21.04], [3.57, 8.3, 21.35], [2.66, 10.48, 21.73], [1.68, 12.62, 21.88], [-0.02, 7.62, 22.19], [0.69, 9.4, 22.72], [-0.98, 13.36, 22.76], [3.66, 10.44, 24.12], [-0.67, 7.68, 24.09], [0.09, 9.46, 24.68], [0.83, 11.31, 25.08], [2.57, 6.6, 24.72], [1.75, 8.64, 25.3], [2.78, 11.52, 25.64], [-0.28, 13.44, 27.57], [-0.45, 9.31, 26.62], [0.34, 7.82, 38.01], [2.97, 7.82, 36.16], [0.34, 7.84, 34.19], [2.98, 7.76, 31.96], [0.33, 8.32, 30.09], [2.71, 8.59, 27.41], [0.34, 13.61, 38.01], [2.97, 13.61, 36.16], [0.34, 13.62, 34.19], [2.89, 13.46, 32.17], [0.24, 14.0, 30.29], [2.67, 14.16, 27.67], [2.97, 10.72, 38.01], [0.34, 10.72, 36.16], [2.97, 10.73, 34.19], [0.29, 10.83, 32.18], [2.87, 10.62, 30.19], [0.07, 11.3, 27.93], [0.34, 19.4, 38.01], [-2.28, 19.4, 36.16], [0.34, 19.41, 34.19], [-2.32, 19.46, 32.28], [0.25, 19.46, 30.33], [-2.38, 18.87, 28.34], [-2.28, 16.51, 38.01], [0.34, 16.5, 36.16], [-2.28, 16.52, 34.19], [0.32, 16.6, 32.22], [-2.27, 16.16, 30.44], [-0.12, 16.43, 27.38], [2.97, 4.93, 38.01], [0.34, 4.93, 36.16], [2.97, 4.94, 34.19], [0.45, 5.02, 32.23], [3.2, 4.47, 30.29], [0.85, 5.44, 28.32], [0.34, 2.04, 38.01], [2.97, 2.03, 36.16], [0.34, 2.05, 34.19], [3.02, 1.92, 32.22], [0.46, 2.26, 30.28], [3.28, 1.94, 27.73]], "largest_force_eV_per_A": 0.077}, "notes_on_the_results": {"warnings": ["The Fermi level has reached r²SCAN's own conduction band, whose carriers hold it back, so the barriers are less sure. The edges are read just behind the relaxed atoms.", "The joined cell has rearranged, moving an atom of O in CaSb₂O₆ by 3.2 Å and an atom of La in LaCd by 1.2 Å, and another search could end elsewhere.", "The crystals have begun to react or mix, and the values include that. These atoms have lost at least half of their shortest bonds to their own crystal, and are bonded to the other: 7 O of CaSb₂O₆ (from Sb to La), 2 Sb of CaSb₂O₆ (from O to La) and 1 O of CaSb₂O₆ (from Sb to Cd)."]}, "run_times": ["structure search with the learned potential PET-MAD and D3 (204 atoms): 636 s on 16 vCPUs (AMD EPYC).", "r²SCAN+rVV10 potentials and edges of a bulk crystal in our DFT code (9 atoms): 4 s on 16 vCPUs (AMD EPYC).", "HSE06 band edges of a bulk crystal in our DFT code (9 atoms): 10 s on 16 vCPUs (AMD EPYC).", "r²SCAN+rVV10 relaxation of a slab in our DFT code, 2 runs (162 to 204 atoms): 385 to 2,131 s each on 16 vCPUs (AMD EPYC, Intel Xeon).", "r²SCAN+rVV10 single point of a slab in our DFT code, 2 runs (162 to 204 atoms): 246 to 1,104 s each on 16 vCPUs (Intel Xeon).", "r²SCAN+rVV10 relaxation of a slab in our DFT code (42 atoms): 174 s on 16 vCPUs (AMD EPYC).", "r²SCAN+rVV10 single point of a slab in our DFT code (42 atoms): 267 s on 16 vCPUs (Intel Xeon)."]}